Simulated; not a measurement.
{"formula": "Bi3Mg2Sb3O14", "space_group": "R-3m", "property": "elastic stiffness", "method": {"name": "r²SCAN, from the stresses under strains of about 1% with the atoms relaxed, at 0 K", "program": "dft", "known_error": "In our tests of r²SCAN on semiconductors and insulators without moments, the bulk modulus was typically 6% from the measured one (167 crystals), and the shear modulus 4%, mostly too high (57)."}, "notes": ["The constants are the independent ones, in Voigt's notation, with x along a and y in the plane of a and b.", "The first three moduli are a polycrystal's, as Hill's means of Reuss's and Voigt's bounds, and they give the sound speeds and the Debye temperature. The hydrostatic bulk modulus is a single crystal's, in the limit of zero pressure. The minimum conductivity is Cahill's estimate of what vibrations alone would carry in the same solid fully disordered, at high temperature, and isn't the crystal's.", "An elastically stable crystal can still have unstable vibrations.", "The values leave out spin–orbit coupling.", "The remaining notes are on the crystal's structure and ground state.", "With spin–orbit coupling a gap in r²SCAN is usually too narrow, so it needn't be nearer the real one than the gap without."], "structure": {"cell": {"a": 7.404, "c": 17.713}, "sites": [["Bi", "9d", 0.5, 0, 0.5], ["Mg", "3a", 0, 0, 0], ["Mg", "3b", 0, 0, 0.5], ["Sb", "9e", 0.5, 0, 0], ["O", "6c", 0, 0, 0.1113], ["O", "18h", 0.1345, 0.8655, 0.6866], ["O", "18h", 0.1426, 0.8574, 0.4419]], "relaxed_in": "r²SCAN", "starting_structure": "a guess, made by putting other elements into another crystal's structure, and relaxing or resizing it with learned potentials"}, "values": {"bulk_modulus_GPa": 165, "shear_modulus_GPa": 88.0, "young_modulus_GPa": 224, "poisson_ratio": 0.27, "elastically_stable": true, "elastic_constants_GPa": {"C11": 275, "C12": 101, "C13": 113, "C33": 280, "C44": 92.6, "C14": 1.6}, "density_g_per_cm3": 7.49, "hydrostatic_bulk_modulus_GPa": 165, "bulk_modulus_bounds_GPa": [165, 165], "shear_modulus_bounds_GPa": [87.8, 88.1], "universal_anisotropy_index": 0.02, "bulk_over_shear_modulus": 1.87, "young_moduli_along_x_y_z_GPa": [217, 217, 212], "linear_compressibilities_along_x_y_z_per_TPa": [2.09, 2.09, 1.88], "longitudinal_sound_speed_km_per_s": 6.14, "transverse_sound_speed_km_per_s": 3.43, "mean_sound_speed_km_per_s": 3.81, "debye_temperature_K": 486, "minimum_lattice_thermal_conductivity_W_per_m_K": 1.3}, "ground_state": {"method": "r²SCAN", "program": "dft", "energy_above_hull_meV_per_atom": 7, "magnetic_order": "none"}, "notes_on_the_results": {"notes": ["The remaining notes are on the crystal's structure and ground state.", "Without spin–orbit coupling, a wide gap in r²SCAN of an oxide of Bi is typically within about 10% of the measured edge of absorption."]}, "run_times": {"this_property": ["r²SCAN relaxation in a fixed cell for the elastic constants, 4 runs (22 atoms, 4×4×4 k-mesh): from 13 s (3 steps) to 20 s (4 steps) on 16 vCPUs (AMD EPYC), summing to 69 s."]}}